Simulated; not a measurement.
{"subject": "Segregation of Ag to the Σ9 (114)[1-10] symmetric tilt boundary of Rh (fcc)", "series": ["Guests at the Σ9 (114)[1-10] symmetric tilt boundary of Rh (fcc), in which the guest changes", "Ag at the grain boundaries of Rh (fcc), in which the boundary changes", "Ag at the Σ9 (114)[1-10] symmetric tilt boundary of fcc metals, in which the host changes"], "method": "Plane-wave PAW r²SCAN, at a cutoff of 450 eV, with no spin–orbit coupling, zero-point energy or entropy. The periodic cell has 216 sites and one guest for every 1.23 nm² of the boundary, 10.7 Å from its images. Its size is fixed, and its second boundary, whose atoms are held, is 12.3 Å away. The learned potential PET-MAD proposed forms at the boundary from 23 starts. r²SCAN relaxed 7 of those forms, mostly the likeliest to be lowest. The perfect crystal, in a cell of 108 sites, was searched likewise. The starts had the guest both on sites and in holes, and an atom that it replaces goes to the perfect crystal. A guest beside a vacancy wasn't tried, and a large one may lie lower there. Relaxations ran to 0.015 eV/Å, looser than the program's default, on 4 k-points with a Gaussian smearing of 0.25 eV. Each energy is a single point on 20 k-points, at a smearing of 0.15 eV, with a search for lower electronic states, extrapolated to no smearing. In those the program solves a few k-points and interpolates to the rest, which isn't its default, and the search's trials take a coarser mesh. The other cells' meshes are about as dense. The other methods are such single points on r²SCAN's lowest structures, scaled to their own volume of Rh: PBEsol (360 eV, lengths × 0.9943) and RPBE (360 eV, lengths × 1.0142). Neighbours are an element's atoms up to 1.25 times as far as its nearest. A segregation energy is a form's energy less that of the guest's lowest form in the perfect crystal, so a negative one means that the boundary binds it. Whether the guest would dissolve or precipitate isn't tested.", "known_errors": "In our tests on 14 cases in metals, twice the area moved the lowest segregation energy by 0.04 eV on average (6% of the mean size, and at most 0.20 eV), and the change in the work of separation by 0.05 eV on average (5% of the mean size, and at most 0.39 eV). Harder searches on other potentials found a form over 0.05 eV lower, in the bulk or at the boundary, in none of 40 random cases, and on the faces in 1 of 40.", "lab_check": "This sort missed its lab check, of segregation energies in metals. Differences between guests' enthalpies in one metal were off by 0.43 eV, or 139% of their measured size. The median of three of our higher-energy boundaries stood for a polycrystal. Ours is the lowest site's energy at 0 K, while a measurement is made hot, and averages over many sites.", "clean_boundary": {"method": "r²SCAN", "crystal": "fcc", "sigma": 9, "disorientation_deg": 38.94, "energy_J_m2": 1.258, "excess_volume_A": 0.16, "work_of_separation_J_m2": 4.35, "roomiest_hole_radius_A": 2.01, "roomiest_hole_radius_in_the_bulk_A": 1.9, "repeat_in_coincidence_cells": 1, "found_by": "A search of 1,774 trials on interatomic potentials, ranked by the learned PET-MAD, varied the grains' slide, the boundary's number of atoms and its repeat, at the crystal's composition. r²SCAN relaxed the lowest candidates, and this is the lowest of those that ended soundly, or the simplest that ties with it. Another form lies within 3% of its energy."}, "in_the_perfect_crystal": [{"form": "in place of Rh", "r²SCAN": {"site_without_the_guest": {"neighbours": "12 Rh at a mean 2.69 Å", "Voronoi_volume_A3": 13.7}, "guest_to_neighbours_A": {"Rh": [2.73, 2.73, 2.73, 2.73, 2.73, 2.73, 2.73, 2.73, 2.73, 2.73, 2.73, 2.73]}, "guest_Voronoi_volume_A3": 14.4, "largest_move_of_the_host_A": 0.04, "guest_Bader_charge_e": 0.06}}], "at_the_boundary": [{"form": "in place of Rh, 2.2 Å from the plane (the roomiest site)", "such_places_per_nm2": 6.53, "r²SCAN": {"site_without_the_guest": {"neighbours": "13 Rh at a mean 2.81 Å", "Voronoi_volume_A3": 15.2}, "guest_to_neighbours_A": {"Rh": [2.74, 2.75, 2.79, 2.82, 2.87, 2.87, 2.88, 2.88, 2.89, 2.89, 2.9, 2.9, 2.96]}, "guest_Voronoi_volume_A3": 16.0, "largest_move_of_the_host_A": 0.09, "guest_Bader_charge_e": 0.1, "segregation_energy_eV": -0.8}}, {"form": "in place of Rh, on the plane", "such_places_per_nm2": 6.53, "r²SCAN": {"site_without_the_guest": {"neighbours": "12 Rh at a mean 2.71 Å", "Voronoi_volume_A3": 14.0}, "guest_to_neighbours_A": {"Rh": [2.62, 2.62, 2.67, 2.67, 2.74, 2.74, 2.75, 2.75, 2.87, 2.87, 2.93, 2.93]}, "guest_Voronoi_volume_A3": 14.8, "largest_move_of_the_host_A": 0.09, "guest_Bader_charge_e": 0.05, "segregation_energy_eV": -0.26}}, {"form": "in place of Rh, 1.1 Å from the plane", "such_places_per_nm2": 6.53, "r²SCAN": {"site_without_the_guest": {"neighbours": "12 Rh at a mean 2.72 Å", "Voronoi_volume_A3": 14.1}, "guest_to_neighbours_A": {"Rh": [2.63, 2.63, 2.66, 2.7, 2.7, 2.73, 2.73, 2.86, 2.86, 2.92, 2.92, 2.96]}, "guest_Voronoi_volume_A3": 15.0, "largest_move_of_the_host_A": 0.1, "guest_Bader_charge_e": 0.07, "segregation_energy_eV": -0.24}}, {"form": "in place of Rh, 1.7 Å from the plane", "such_places_per_nm2": 6.53, "r²SCAN": {"site_without_the_guest": {"neighbours": "12 Rh at a mean 2.69 Å", "Voronoi_volume_A3": 13.7}, "guest_to_neighbours_A": {"Rh": [2.62, 2.62, 2.67, 2.67, 2.71, 2.71, 2.74, 2.74, 2.76, 2.76, 2.85, 2.93]}, "guest_Voronoi_volume_A3": 14.4, "largest_move_of_the_host_A": 0.08, "guest_Bader_charge_e": 0.04, "segregation_energy_eV": -0.15}}, {"form": "in place of Rh, 3.4 Å from the plane", "such_places_per_nm2": 6.53, "r²SCAN": {"site_without_the_guest": {"neighbours": "12 Rh at a mean 2.69 Å", "Voronoi_volume_A3": 13.7}, "guest_to_neighbours_A": {"Rh": [2.68, 2.68, 2.72, 2.72, 2.73, 2.73, 2.73, 2.73, 2.74, 2.74, 2.81, 2.82]}, "guest_Voronoi_volume_A3": 14.5, "largest_move_of_the_host_A": 0.11, "guest_Bader_charge_e": 0.06, "segregation_energy_eV": -0.11}}, {"form": "in place of Rh, 0.7 Å from the plane", "such_places_per_nm2": 6.53, "r²SCAN": {"site_without_the_guest": {"neighbours": "11 Rh at a mean 2.67 Å", "Voronoi_volume_A3": 13.9}, "guest_to_neighbours_A": {"Rh": [2.63, 2.63, 2.64, 2.66, 2.67, 2.67, 2.74, 2.74, 2.75, 2.76, 3.02]}, "guest_Voronoi_volume_A3": 14.7, "largest_move_of_the_host_A": 0.07, "guest_Bader_charge_e": 0.05, "segregation_energy_eV": -0.09}}, {"form": "in place of Rh, 3.2 Å from the plane (the tightest site)", "such_places_per_nm2": 6.53, "r²SCAN": {"site_without_the_guest": {"neighbours": "11 Rh at a mean 2.64 Å", "Voronoi_volume_A3": 13.6}, "guest_to_neighbours_A": {"Rh": [2.64, 2.66, 2.66, 2.67, 2.67, 2.67, 2.69, 2.69, 2.72, 2.74, 2.74]}, "guest_Voronoi_volume_A3": 14.4, "largest_move_of_the_host_A": 0.1, "guest_Bader_charge_e": 0.05, "segregation_energy_eV": 0.02}}], "lowest_form": {"segregation_energy_eV": {"r²SCAN": -0.8, "PBEsol": -0.75, "RPBE": -0.74}, "agreement": "The methods agree on the sign. In r²SCAN, PBEsol and RPBE the boundary binds the guest. They span 0.06 eV, or 8% of the largest."}, "cohesion": {"method": "The cell is parted at the weakest cut that was found for the clean boundary (others may be as weak) by 13 Å of vacuum, with a dipole correction, and relaxed. The change in the work of separation is the guest's energy on the faces less that in its lowest form at the boundary (Rice and Wang's measure), so a positive one strengthens it and a negative one embrittles it. This is ideal brittle parting, with no plasticity, and it matters only as far as the guest gathers there. r²SCAN relaxed 7 of the potential's forms on the faces.", "lab_check": "This sort passed its lab check, of the sign of a guest's effect on cohesion in metals. Most of those measurements are loose, and the size of the change is unchecked.", "doubts": ["Some of these results are doubtful; see the notes after them."], "with_the_guest_in_its_lowest_form_on_or_just_under_either_face": {"form": "in place of Rh, 0.3 Å beyond the outermost plane of a face", "r²SCAN": {"site_without_the_guest": {"neighbours": "7 Rh at a mean 2.66 Å"}, "guest_off_that_site_A": 0.31, "guest_to_neighbours_A": {"Rh": [2.76, 2.76, 2.79, 2.79, 2.88, 2.88, 2.95]}, "largest_move_of_the_host_A": 0.09, "guest_Bader_charge_e": 0.04, "change_in_work_function_eV": -0.06, "segregation_energy_eV": -1.55}, "change_in_work_of_separation_eV_per_guest": {"r²SCAN": -0.75, "PBEsol": -0.82, "RPBE": -0.79}, "at_this_coverage": {"r²SCAN": {"J_m2": -0.1, "percent_of_the_clean_work": -2.3}}, "agreement": "The methods agree on the sign. In r²SCAN, PBEsol and RPBE it lowers the work of separation of the boundary. They span 0.07 eV, or 9% of the largest."}, "with_the_guest_left_where_that_cut_finds_it": {"form": "in place of Rh, 0.9 Å beneath the outermost plane of a face, though open to the vacuum", "r²SCAN": {"site_without_the_guest": {"neighbours": "10 Rh at a mean 2.68 Å"}, "guest_to_neighbours_A": {"Rh": [2.65, 2.7, 2.7, 2.75, 2.75, 2.83, 2.83, 2.88, 2.98, 2.98]}, "largest_move_of_the_host_A": 0.17, "guest_Bader_charge_e": 0.07, "change_in_work_function_eV": -0.04, "segregation_energy_eV": -0.76}, "change_in_work_of_separation_eV_per_guest": {"r²SCAN": 0.04, "PBEsol": 0.04, "RPBE": 0.03}, "at_this_coverage": {"r²SCAN": {"J_m2": 0.01, "percent_of_the_clean_work": 0.1}}, "agreement": "In r²SCAN, PBEsol and RPBE the value is within 0.05 eV of zero."}, "notes_on_the_results": {"doubts": ["In r²SCAN, on the faces, the cell without the guest is magnetic, which may be an artefact.", "So its faces are metastable, and the value of a guest that disturbs them is unsure by up to about 0.5 eV."]}}, "structure": {"about": "The lowest form at the boundary, relaxed in r²SCAN, in Å, from the guest outwards. The boundary is normal to z.", "cell": [[10.75, 0.0, 0.0], [5.375, 11.402, 0.0], [0.0, 0.0, 24.504]], "atoms": "Ag 0.00 0.00 0.00; Rh -2.74 0.02 -0.01; Rh 2.75 0.02 -0.01; Rh 0.00 -2.52 -1.20; Rh 0.00 2.79 0.47; Rh -1.35 -2.25 1.16; Rh 1.35 -2.25 1.16; Rh 1.35 1.90 -1.69; Rh -1.35 1.90 -1.69; Rh 1.35 1.34 2.17; Rh -1.35 1.34 2.17; Rh 1.35 -0.59 -2.50; Rh -1.35 -0.59 -2.50; Rh 0.00 -0.83 2.84; Rh 2.67 -2.47 -1.17; Rh -2.68 -2.47 -1.17; Rh 2.68 2.75 0.45; Rh -2.68 2.75 0.45; Rh 2.68 -0.82 2.84; Rh -2.68 -0.82 2.84; Rh 0.00 1.29 -3.94; Rh 0.00 1.23 4.44; Rh -1.34 -4.50 -0.05; Rh 1.35 -4.50 -0.05; Rh 4.03 -2.19 1.12; Rh -4.03 -2.19 1.12; Rh 4.03 1.87 -1.67; Rh -4.03 1.87 -1.67; Rh 4.03 1.32 2.14; Rh -4.03 1.32 2.14; Rh 4.03 -0.58 -2.47; Rh -4.03 -0.58 -2.47; Rh 1.34 4.49 -1.02; Rh -1.35 4.49 -1.02; Rh 1.34 -3.08 -3.44; Rh -1.35 -3.08 -3.44; Rh 0.00 3.54 3.28; Rh 0.00 -1.18 -4.75; Rh 0.00 3.77 -3.15; Rh 2.69 1.29 -3.95; Rh -2.69 1.29 -3.95; Rh 0.00 -4.43 2.27; Rh 1.34 -2.93 3.91; Rh -1.35 -2.92 3.91; Rh 1.34 4.86 1.52; Rh -1.35 4.86 1.52; Rh 2.69 1.23 4.44; Rh -2.69 1.23 4.44; Rh 5.38 0.02 -0.05; Rh 0.00 -5.03 -2.26; Rh 0.00 -1.21 5.39; Rh 2.69 3.54 3.29; Rh -2.69 3.54 3.29; Rh 2.69 -1.18 -4.75; Rh -2.69 -1.18 -4.75; Rh 2.69 3.77 -3.15; Rh -2.69 3.77 -3.15; Rh 2.69 -4.42 2.27; Rh -2.69 -4.42 2.27; Rh -4.03 -4.48 -0.05; Rh -5.38 -2.48 -1.18; Rh 5.37 2.76 0.45; Rh 4.03 4.47 -1.02; Rh 2.69 -5.02 -2.26; Rh -2.69 -5.02 -2.26; Rh -4.03 -3.08 -3.43; Rh -5.38 -0.82 2.84; Rh 2.69 -1.21 5.38; Rh -2.69 -1.21 5.38; Rh -4.03 -2.92 3.90; Rh 1.34 0.71 -6.23; Rh -1.34 0.71 -6.23; Rh 1.34 3.17 -5.42; Rh -1.34 3.17 -5.42; Rh 4.03 4.84 1.52; Rh 1.34 3.23 5.57; Rh -1.34 3.23 5.57; Rh 0.00 -3.79 -5.62; Rh 5.37 1.29 -3.94; Rh 1.34 0.69 6.64; Rh -1.35 0.69 6.64; Rh 5.37 1.23 4.43; Rh 0.00 -3.81 6.03; Rh 5.37 3.53 3.28; Rh 1.34 -1.90 -6.87; Rh -1.35 -1.90 -6.87; Rh -5.38 -1.18 -4.74; Rh 5.37 3.77 -3.15; Rh 2.69 -3.79 -5.63; Rh -2.69 -3.79 -5.63; Rh -5.38 -4.41 2.26; Rh -1.34 -5.67 4.43; Rh 1.34 -5.67 4.43; Rh 1.34 5.67 -4.44; Rh -1.34 5.67 -4.44; Rh 4.03 0.71 -6.23; Rh -4.03 0.71 -6.23; Rh 4.03 3.17 -5.42; Rh 4.03 3.23 5.57; Rh 2.69 -3.81 6.03; Rh -2.69 -3.81 6.03; Rh -5.38 -5.02 -2.26; Rh -5.38 -1.21 5.38; Rh 4.03 0.69 6.63; Rh -4.03 0.69 6.63; Rh 1.34 -1.93 7.51; Rh -1.35 -1.93 7.51; Rh -6.72 -4.48 -0.05; Rh 6.72 4.47 -1.02; Rh -6.72 -3.08 -3.43; Rh 4.03 -1.89 -6.87; Rh -4.03 -1.89 -6.87; Rh -4.03 -5.66 4.42; Rh 0.00 2.63 7.82; Rh 4.03 5.67 -4.44; Rh 0.00 2.57 -7.85; Rh -6.72 -2.92 3.90; Rh 0.00 -0.18 -8.34; Rh 0.00 5.07 -6.69; Rh 6.72 4.84 1.52; Rh 0.00 5.13 6.84; Rh -5.38 -3.79 -5.62; Rh 2.69 2.63 7.82; Rh -2.69 2.63 7.82; Rh -2.69 2.57 -7.84; Rh 2.69 2.57 -7.85; Rh 4.03 -1.93 7.51; Rh -4.03 -1.93 7.51; Rh 2.69 -0.18 -8.34; Rh -2.69 -0.18 -8.34; Rh 0.00 -0.03 8.82; Rh 2.69 5.07 -6.70; Rh -2.69 5.07 -6.70; Rh -5.37 -3.81 6.03; Rh 2.69 5.13 6.84; Rh -2.69 5.13 6.84; Rh 1.34 -4.33 -7.83; Rh -1.35 -4.33 -7.83; Rh 6.72 3.17 -5.42; Rh 2.69 -0.03 8.82; Rh -2.69 -0.03 8.82; Rh 6.72 3.23 5.57; Rh 1.34 -4.40 8.31; Rh -1.35 -4.40 8.31; Rh 1.34 -2.27 -9.41; Rh -1.34 -2.27 -9.41; Rh -4.03 -4.33 -7.83; Rh -6.72 -5.66 4.42; Rh 5.37 2.63 7.82; Rh 5.37 2.57 -7.84; Rh 6.72 5.66 -4.44; Rh -5.38 -0.18 -8.34; Rh 5.37 5.07 -6.70; Rh 5.37 5.13 6.84; Rh 0.00 -2.53 9.79; Rh 1.34 1.29 -10.00; Rh -1.34 1.29 -10.00; Rh -4.03 -4.40 8.31; Rh 1.34 4.78 -8.99; Rh -1.34 4.78 -8.99; Rh 1.34 1.91 10.00; Rh -1.34 1.91 10.00; Rh 1.34 4.53 9.12; Rh -1.34 4.53 9.12; Rh -5.38 -0.03 8.82; Rh 2.69 -2.53 9.79; Rh -2.69 -2.53 9.79; Rh 4.03 -2.27 -9.41; Rh -4.03 -2.27 -9.41; Rh 4.03 1.29 -10.00; Rh -4.03 1.29 -10.00; Rh 4.03 4.78 -8.99; Rh 4.03 4.53 9.11; Rh 4.03 1.91 10.00; Rh -4.03 1.91 10.00; Rh 0.00 -4.41 -10.13; Rh 1.34 -0.63 11.07; Rh -1.34 -0.63 11.07; Rh 0.00 -0.93 -11.15; Rh -6.72 -4.33 -7.83; Rh 0.00 3.43 -10.72; Rh 2.69 -4.41 -10.13; Rh -2.69 -4.41 -10.13; Rh -5.37 -2.53 9.79; Rh 2.69 -0.93 -11.15; Rh -2.69 -0.93 -11.15; Rh -6.72 -4.40 8.31; Rh 2.69 3.43 -10.72; Rh -2.69 3.43 -10.72; Rh 0.00 -4.98 10.59; Rh 4.03 -0.63 11.07; Rh -4.03 -0.63 11.07; Rh 0.00 3.81 11.24; Rh 2.69 -4.99 10.59; Rh -2.69 -4.99 10.59; Rh 2.69 3.81 11.24; Rh -2.69 3.81 11.24; Rh 6.72 4.78 -8.99; Rh 6.72 4.53 9.11; Rh 0.00 1.37 12.20; Rh -5.38 -4.41 -10.13; Rh -5.38 -0.93 -11.15; Rh 5.37 3.43 -10.72; Rh 2.69 1.37 12.20; Rh -2.69 1.37 12.20; Rh 1.34 -3.13 12.21; Rh -1.35 -3.13 12.21; Rh -5.38 -4.99 10.59; Rh 5.37 3.81 11.24; Rh 1.34 5.52 -11.79; Rh -1.34 5.52 -11.79; Rh -4.03 -3.13 12.21; Rh 5.37 1.37 12.20; Rh 4.03 5.52 -11.79; Rh -6.72 -3.13 12.21; Rh 6.72 5.52 -11.79"}, "run_times": ["relaxations with the learned potential PET-MAD, which propose the guest's sites, 3 runs (108 to 216 atoms): 212 to 430 s each on 16 vCPUs (AMD EPYC).", "r²SCAN relaxation, 4 runs (108 to 109 atoms): 100 to 658 s each on 8 vCPUs (AMD EPYC).", "r²SCAN single point, with a search for lower electronic states, in the DFT code, 3 runs (108 to 216 atoms): 33 to 295 s each on one H200.", "PBEsol stresses of the perfect crystal, for its lattice, in the DFT code (1 atoms): 6 s on 16 vCPUs (AMD EPYC).", "PBEsol single point, with a search for lower electronic states, in the DFT code, 2 runs (108 atoms): 144 to 359 s each on 8 vCPUs (AMD EPYC).", "RPBE stresses of the perfect crystal, for its lattice, in the DFT code (1 atoms): 5 s on 16 vCPUs (AMD EPYC).", "RPBE single point, with a search for lower electronic states, in the DFT code, 2 runs (108 atoms): 247 to 429 s each on 8 vCPUs (AMD EPYC).", "r²SCAN relaxation, 9 runs (216 atoms): 197 to 419 s each on 16 vCPUs (AMD EPYC, AMD EPYC 9755, Intel Xeon, Intel Xeon 6975P-C).", "r²SCAN single point, with a search for lower electronic states, in the DFT code, 8 runs (216 atoms): 1,211 to 4,071 s each on 32 vCPUs (AMD EPYC, Intel Xeon).", "PBEsol single point, with a search for lower electronic states, in the DFT code, 3 runs (216 atoms): 36 to 56 s each on one H100.", "PBEsol single point, with a search for lower electronic states, in the DFT code, 2 runs (216 atoms): 39 to 53 s each on one H200.", "RPBE single point, with a search for lower electronic states, in the DFT code, 3 runs (216 atoms): 38 to 61 s each on one H100.", "RPBE single point, with a search for lower electronic states, in the DFT code, 2 runs (216 atoms): 44 to 57 s each on one H200.", "r²SCAN relaxation (216 atoms): 58 s on one H200.", "r²SCAN relaxation, 8 runs (216 to 217 atoms): 61 to 116 s each on one H100.", "r²SCAN single point, with a search for lower electronic states, in the DFT code, 3 runs (216 to 217 atoms): 320 to 359 s each on one H100."]}